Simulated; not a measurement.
{"formula": "PbSc2(SeO3)4", "space_group": "P1", "property": "orbital make-up of the electronic states", "method": {"name": "r²SCAN, with Löwdin's projections of the states", "program": "our DFT code", "known_error": "In our tests on 61 crystals, our DFT code and VASP agreed within 0.05 eV on a centre and 1 point on a share nine times in ten, but another choice of orbitals often changes a share by 10 to 60% of itself, and typically moves a centre by 0.1 eV, or by 0.3 for an early metal's d and 0.7 for a metal's p."}, "notes": ["Our DFT code projects the states on free atoms' orbitals, made orthogonal by Löwdin's method, and our own script averages over energy, so counts and shares are approximate.", "A shell's centre is the mean energy of the middle 80% of its filled states, over all its element's atoms, and its marks are the means around their 10% and 90% points. Its count includes its share of the bonds, so a formally empty shell has one too.", "What a shell has below the lowest energy that is counted, as in the 2s bands of N, O and F, is left out, so its count can be short.", "Energies are from the valence-band top, and states are counted down to −12 eV, or −17 for Pb 6s. A shell may have gaps between its marks, so its centre is a mean and needn't be a level. Weight in a distant band can pull a mark far out, and the centre too.", "The shares of the highest filled and the lowest empty state are means over any states that are degenerate with them. Those within 0.3 eV can differ, since a flatter band nearby can outweigh that state.", "The rest of the states lies in shells that aren't named, such as most elements' outer s, or in no orbital, as between the atoms. Most metals' empty p shells aren't projected on, so their neighbours' counts and shares take in part of that weight.", "The d shell of Sc is wide enough to take in part of the neighbours' states, so its weight in the filled states can be too high.", "These states are calculated without spin–orbit coupling, which would split Pb 6p and Se 4p.", "The remaining notes are on the crystal's structure and ground state.", "The gap in r²SCAN is typically 20 to 30% too narrow, by our tests.", "With spin–orbit coupling a gap in r²SCAN is usually too narrow, so it needn't be nearer the real one than the gap without."], "values": {"filled_shells": {"Pb 6s": {"electrons_per_atom": 1.9, "centre_eV": -5.62, "lower_mark_eV": -7.0, "upper_mark_eV": -1.0}, "Pb 6p": {"electrons_per_atom": 0.8, "centre_eV": -2.89, "lower_mark_eV": -6.4, "upper_mark_eV": -0.8}, "Sc 3d": {"electrons_per_atom": 1.2, "centre_eV": -3.27, "lower_mark_eV": -6.9, "upper_mark_eV": -1.1}, "Se 4p": {"electrons_per_atom": 2.1, "centre_eV": -4.85, "lower_mark_eV": -6.2, "upper_mark_eV": -1.2}, "O 2p": {"electrons_per_atom": 4.9, "centre_eV": -2.7, "lower_mark_eV": -6.0, "upper_mark_eV": -0.8}}, "shares_within_0.3_eV_of_the_valence_band_top_percent": {"O 2p": 70, "Se 4p": 11, "Pb 6s": 3, "Sc 3d": 1, "Pb 6p": 1, "the rest": 13}, "shares_within_0.3_eV_of_the_conduction_band_bottom_percent": {"Se 4p": 29, "Pb 6p": 24, "Sc 3d": 21, "O 2p": 13, "the rest": 13}, "shares_of_the_highest_filled_state_percent": {"O 2p": 72, "Se 4p": 10, "Pb 6s": 4, "the rest": 13}, "shares_of_the_lowest_empty_state_percent": {"Se 4p": 34, "Pb 6p": 26, "Sc 3d": 13, "O 2p": 12, "the rest": 16}}, "structure": {"cell": {"a": 5.386, "b": 6.926, "c": 7.919, "alpha": 94.19, "beta": 92.28, "gamma": 96.09}, "sites": [["Pb", "1a", -0.0047, 0.003, 0.0002], ["Sc", "1a", 0.1026, 0.004, 0.4786], ["Sc", "1a", 0.5894, 0.4994, 0.9711], ["Se", "1a", 0.0806, 0.4553, 0.7147], ["Se", "1a", 0.1074, 0.5511, 0.2338], ["Se", "1a", 0.5854, 0.8029, 0.6555], ["Se", "1a", 0.6092, 0.1975, 0.2921], ["O", "1a", 0.0932, 0.712, 0.4012], ["O", "1a", 0.0989, 0.2962, 0.5448], ["O", "1a", 0.2418, 0.355, 0.8723], ["O", "1a", 0.3164, 0.078, 0.2643], ["O", "1a", 0.4099, 0.5921, 0.1848], ["O", "1a", 0.4156, 0.9899, 0.6323], ["O", "1a", 0.5499, 0.7668, 0.8658], ["O", "1a", 0.6684, 0.2435, 0.0861], ["O", "1a", 0.7799, 0.4024, 0.7655], ["O", "1a", 0.7934, 0.0131, 0.3022], ["O", "1a", 0.8808, 0.9232, 0.6792], ["O", "1a", 0.9447, 0.6546, 0.0753]], "relaxed_in": "r²SCAN", "starting_structure": "a guess, made by putting other elements into another crystal's structure, and relaxing or resizing it with learned potentials"}, "ground_state": {"method": "r²SCAN", "program": "our DFT code", "energy_above_hull_meV_per_atom": 0, "magnetic_order": "none"}, "run_times": {"this_property": ["Our DFT code, r²SCAN single point with density of states (19 atoms, 80 k-points, 616-point k-mesh for the density of states): 2.9 min on 16 vCPUs (Intel Xeon)."]}}